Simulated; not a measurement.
{"material": "P4/nmm BiOF(001) on Cmce BaB₂Se₆(001)", "family": "junctions of semiconductors and insulators", "design": {"substrate": "BaB2Se6", "film": "BiOF", "fit": 1}, "method": "One abrupt interface between two stoichiometric slabs in vacuum, at 0 K, with the film strained to the substrate. Indices are on the axes of each space group's standard setting. Each crystal was relaxed beforehand in r²SCAN+rVV10 in VASP. The learned potential PET-MAD ranked its faces and endings, and with D3 chose the arrangement, and but for magnetic metals and some other magnets set the film's thinning and inner displacements and each slab's far face, which DFT holds as they are. r²SCAN+rVV10 in our DFT code (PAW, 480 eV, dipole correction) relaxed up to 6 Å on each side of the interface, and the same atoms of each slab alone, for up to three pairs of endings. The values are those of the pair with the highest work of separation less the cost of its two cuts, which is the potential's less what the bare slabs gain in DFT. Band edges are those of the unstrained bulk crystals in HSE06, plus any spin–orbit shift, lined up by the atoms' potentials in each slab's middle, and followed to the interface along any field there. The spin–orbit shifts of BiOF are HSE06's own, on that build. They're how far the whole zone's edges move, against the mean potential, when the coupling is turned on. The spin–orbit shifts of BaB₂Se₆ are from r²SCAN in VASP.", "check_against_measurements": {"summary": "The valence offsets were compared with published measurements on 103 pairs, whatever face was measured, and the conduction offsets on 40, many of them derived from measured gaps. They were 0.91 and 0.93 eV off (root mean square). Half of the valence offsets were within 0.38 eV, but 19 missed by over 1 eV, and the worst by 3.9 eV. Sorted afterwards, those with a face that is said to be made neutral by a partly filled plane, or with a warning of a field, did no better than predicting no change, and those with a gap of over 6 eV were about 1.2 eV off. The work and the dipole are unchecked. About a fifth of the library was added after this comparison: most of its magnets, ordered alloys and semimetals, every crystal of over 24 atoms, and those with Pr, Nd or a noble gas.", "properties": {"valence offset": {"bar": "missed, with a mean error in a change of 0.92 eV, against a bar of 0.35 and 1.76 for predicting no change", "least_change_taken_as_resolved": "0.95 eV"}, "conduction offset": {"bar": "missed, with a mean error in a change of 0.70 eV, against a bar of 0.35 and 1.42 for predicting no change", "least_change_taken_as_resolved": "0.95 eV"}}}, "warnings": ["Nothing tests how far the two crystals would react in time, or whether this interface could be grown. Other faces, endings or oxygen contents can give very different values."], "caution": "Some of these results are doubtful; see the notes after them.", "substrate": {"formula": "BaB2Se6", "space_group": "Cmce", "lattice_lengths_A": [11.283, 7.697, 10.299], "face": "(001)", "cells_in_the_ending": 1, "outer_planes_before_relaxing": "Se, Se₂ at 0.5 Å, BaB₂ at 1.4 Å, Se₂ at 2.4 Å", "on_the_relaxed_bare_face": "each element's outermost atom lies at a depth of 0.0 Å for Se, 1.4 Å for B and 1.7 Å for Ba", "hse06_gap_eV": 2.59, "r2scan_rvv10_gap_without_spin_orbit_coupling_eV": 1.95, "spin_orbit_coupling_included": true, "bare_ionisation_energy_eV": 6.03, "bare_electron_affinity_eV": 3.45}, "film": {"formula": "BiOF", "space_group": "P4/nmm", "lattice_lengths_A": [3.729, 3.729, 6.179], "face": "(001)", "cells_in_the_ending": 1, "outer_planes_before_relaxing": "F, Bi at 0.8 Å, O₂ at 2.1 Å", "on_the_relaxed_bare_face": "each element's outermost atom lies at a depth of 0.0 Å for F, 0.8 Å for Bi and 2.1 Å for O", "note": "The lattice lengths are the unstrained crystal's, and the bare levels the strained film's.", "hse06_gap_eV": 4.09, "r2scan_rvv10_gap_without_spin_orbit_coupling_eV": 3.78, "spin_orbit_coupling_included": true, "bare_ionisation_energy_eV": 7.51, "bare_electron_affinity_eV": 3.42}, "fit": "6 cells of BiOF(001) on 2 of BaB₂Se₆(001), with [100] along [010], in 86.8 Å² and 180 atoms; the film is strained by +3.2% and +0.9% in the plane and −1.7% along its normal", "values": {"valence_offset_eV": -2.18, "conduction_offset_eV": -0.69, "work_of_separation_J_per_m2": 0.32, "shortest_distance_across_A": 2.67, "interface_dipole_eV": -0.71, "alignment": "staggered (type II), with the lower conduction edge in BiOF and the higher valence edge in BaB₂Se₆"}, "standard_errors": {}, "definitions": {"valence_offset_eV": "The film's valence edge less the substrate's.", "conduction_offset_eV": "The film's conduction edge less the substrate's.", "work_of_separation_J_per_m2": "The energy to part the interface into two relaxed slabs, with the film still strained.", "shortest_distance_across_A": "The shortest distance between an atom of the substrate and one of the film.", "interface_dipole_eV": "How far joining raises the film's levels against the substrate's, from where a common vacuum level puts them."}, "search": ["the learned potential PET-MAD, with D3's dispersion, relaxed 32 placings, and has a work of separation of 0.34 J/m² for this one", "BaB₂Se₆ ends, before relaxing and in one cell of its face, in Se, Se₂ at 0.5 Å, BaB₂ at 1.4 Å, Se₂ at 2.4 Å", "BiOF ends, before relaxing and in one cell of its face, in F, Bi at 0.8 Å, O₂ at 2.1 Å"], "other_endings": [], "bonding": "shortest distance across 2.67 Å (F–Ba, the film's atom first); contacts within 1.17 times their covalent radii and 0.7 Å of both atoms' shortest: F–Ba 1.2 per nm² at 2.67 Å", "structure": {"cell_A": [[-4.338, 6.359, 0.0], [-9.321, -6.359, 0.0], [0.0, 0.0, 50.4]], "symbols": "Se Se Se Ba B B Se Se Se Se Se Se Ba B B Se Se Se Se Se Se Ba B B Se Se Se Se Se Se Ba B B Se Se Se Se Se Se Ba B B Se Se Se Se Se Se Ba B B Se Se Se Se Se Se Ba B B Se Se Se Se Se Se Ba B B Se Se Se F Bi O O Bi F F Bi O O Bi F F Bi O O Bi F F Bi O O Bi F F Bi O O Bi F F Bi O O Bi F F Bi O O Bi F F Bi O O Bi F F Bi O O Bi F F Bi O O Bi F F Bi O O Bi F F Bi O O Bi F F Bi O O Bi F F Bi O O Bi F F Bi O O Bi F F Bi O O Bi F F Bi O O Bi F F Bi O O Bi F", "substrate_atoms": 72, "positions_from_the_learned_potential_A": [[-2.69, 3.94, 6.74], [-3.11, 0.76, 7.11], [-8.9, -3.19, 7.1], [-6.85, 0.02, 8.48], [-10.48, -2.41, 8.11], [-3.26, 2.52, 8.11], [-10.21, -0.62, 9.03], [-5.03, 2.91, 9.03], [-1.85, 2.71, 9.64], [-13.22, -0.64, 11.87], [-5.68, 2.51, 12.33], [-9.58, -0.15, 12.33], [-2.17, 3.18, 13.31], [-7.89, -0.72, 13.31], [-5.77, 0.72, 13.31], [-7.98, -2.51, 14.28], [-4.08, 0.15, 14.28], [-0.44, 0.64, 14.74], [-2.61, 3.82, 17.02], [-3.32, 0.67, 17.48], [-8.74, -3.02, 17.48], [-6.83, 0.0, 18.46], [-10.43, -2.46, 18.46], [-3.23, 2.46, 18.46], [-10.34, -0.67, 19.43], [-4.92, 3.02, 19.43], [-1.73, 2.54, 19.89], [-3.97, 5.71, 22.27], [-5.79, 2.58, 22.68], [-9.68, -0.08, 22.57], [-2.27, 3.2, 24.05], [-8.0, -0.66, 23.52], [-5.87, 0.78, 23.61], [-8.14, -2.42, 24.57], [-4.19, 0.26, 24.66], [-9.68, -5.76, 25.13], [-5.19, -2.42, 6.74], [-9.94, 0.76, 7.11], [-6.4, 3.17, 7.1], [-0.02, 0.02, 8.48], [-3.65, -2.41, 8.11], [-5.75, -3.84, 8.11], [-3.38, -0.62, 9.03], [-7.52, -3.45, 9.03], [-8.68, 2.71, 9.64], [-6.39, -0.64, 11.87], [-8.17, -3.85, 12.33], [-2.75, -0.15, 12.33], [-4.66, -3.18, 13.31], [-1.06, -0.72, 13.31], [-8.26, -5.64, 13.31], [-5.49, 3.85, 14.28], [-10.91, 0.15, 14.28], [-7.27, 0.64, 14.74], [-5.1, -2.54, 17.02], [-10.15, 0.67, 17.48], [-6.25, 3.33, 17.48], [0.0, 0.0, 18.46], [-3.6, -2.46, 18.46], [-10.06, 2.46, 18.46], [-3.51, -0.67, 19.43], [-7.41, -3.33, 19.43], [-8.56, 2.54, 19.89], [-6.42, -0.61, 22.18], [-8.34, -3.81, 22.66], [-2.77, -0.0, 22.77], [-4.77, -3.05, 24.03], [-1.12, -0.69, 23.72], [-8.3, -5.58, 23.63], [-5.65, 3.87, 24.66], [-10.89, 0.29, 24.56], [-7.41, 0.67, 24.97], [-6.58, -2.64, 43.66], [-4.35, -2.76, 42.81], [-10.1, 2.42, 41.49], [-5.3, -1.29, 41.54], [-6.92, -2.27, 40.25], [-8.37, 3.26, 39.35], [-6.81, -2.41, 37.55], [-8.5, 3.44, 36.7], [-10.06, 2.37, 35.42], [-5.25, -1.34, 35.44], [-6.8, -2.39, 34.16], [-8.51, 3.42, 33.3], [-7.02, -2.31, 31.48], [-8.49, 3.33, 30.59], [-10.04, 2.37, 29.35], [-5.21, -1.43, 29.41], [-6.7, -2.34, 28.03], [-4.64, -2.85, 26.78], [-3.48, -0.52, 43.66], [-1.24, -0.65, 42.81], [-6.99, 4.54, 41.49], [-2.19, 0.83, 41.54], [-3.81, -0.15, 40.25], [-5.26, 5.38, 39.35], [-3.71, -0.29, 37.55], [-5.39, 5.56, 36.7], [-6.95, 4.49, 35.42], [-2.15, 0.78, 35.44], [-3.7, -0.27, 34.16], [-5.4, 5.54, 33.3], [-3.66, 0.01, 31.45], [-5.3, 5.64, 30.63], [-7.0, 4.42, 29.36], [-2.13, 0.81, 29.28], [-3.71, -0.37, 28.08], [-5.71, 5.19, 27.26], [-9.69, -4.76, 43.66], [-7.45, -4.88, 42.81], [-13.21, 0.3, 41.49], [-8.41, -3.41, 41.54], [-10.02, -4.39, 40.25], [-11.48, 1.14, 39.35], [-9.92, -4.53, 37.55], [-11.61, 1.32, 36.7], [-13.17, 0.25, 35.42], [-8.36, -3.46, 35.44], [-9.91, -4.51, 34.16], [-11.61, 1.3, 33.3], [-9.83, -4.82, 31.47], [-11.69, 1.32, 30.61], [-13.18, 0.29, 29.29], [-8.38, -3.45, 29.37], [-9.92, -4.44, 28.12], [-11.35, 1.2, 27.32], [-8.75, 0.54, 43.66], [-6.51, 0.41, 42.81], [-7.93, -0.76, 41.49], [-7.47, 1.89, 41.54], [-9.09, 0.91, 40.25], [-6.2, 0.08, 39.35], [-8.98, 0.77, 37.55], [-6.33, 0.26, 36.7], [-7.89, -0.81, 35.42], [-7.42, 1.84, 35.44], [-8.97, 0.79, 34.16], [-6.34, 0.24, 33.3], [-8.69, 0.66, 31.47], [-6.37, 0.3, 30.62], [-7.88, -0.81, 29.29], [-7.41, 1.84, 29.32], [-9.14, 0.74, 28.04], [-5.98, -0.23, 27.31], [-5.64, 2.66, 43.66], [-3.41, 2.53, 42.81], [-4.82, 1.36, 41.49], [-4.36, 4.01, 41.54], [-5.98, 3.03, 40.25], [-3.1, 2.2, 39.35], [-5.88, 2.89, 37.55], [-3.22, 2.38, 36.7], [-4.78, 1.31, 35.42], [-4.31, 3.96, 35.44], [-5.87, 2.91, 34.16], [-3.23, 2.36, 33.3], [-5.71, 2.6, 31.45], [-3.31, 2.28, 30.6], [-4.74, 1.29, 29.24], [-4.32, 3.93, 29.31], [-5.87, 3.0, 28.1], [-2.64, 2.97, 26.66], [-11.86, -1.58, 43.66], [-9.62, -1.71, 42.81], [-11.04, -2.88, 41.49], [-10.57, -0.23, 41.54], [-12.19, -1.21, 40.25], [-9.31, -2.04, 39.35], [-12.09, -1.35, 37.55], [-9.44, -1.86, 36.7], [-11.0, -2.93, 35.42], [-10.53, -0.28, 35.44], [-12.08, -1.33, 34.16], [-9.45, -1.88, 33.3], [-12.39, -1.05, 31.47], [-9.32, -1.83, 30.61], [-11.0, -2.89, 29.32], [-10.53, -0.26, 29.44], [-11.98, -1.36, 28.02], [-9.7, -1.51, 27.25]], "relaxed_positions_A": [[-2.69, 3.94, 6.74], [-3.11, 0.76, 7.11], [-8.9, -3.19, 7.1], [-6.85, 0.02, 8.48], [-10.48, -2.41, 8.11], [-3.26, 2.52, 8.11], [-10.21, -0.62, 9.03], [-5.03, 2.91, 9.03], [-1.85, 2.71, 9.64], [-13.22, -0.64, 11.87], [-5.68, 2.51, 12.33], [-9.58, -0.15, 12.33], [-2.17, 3.18, 13.31], [-7.89, -0.72, 13.31], [-5.77, 0.72, 13.31], [-7.98, -2.51, 14.28], [-4.08, 0.15, 14.28], [-0.44, 0.64, 14.74], [-2.61, 3.82, 17.02], [-3.32, 0.67, 17.48], [-8.74, -3.02, 17.48], [-6.83, 0.0, 18.46], [-10.43, -2.46, 18.46], [-3.23, 2.46, 18.46], [-10.34, -0.67, 19.43], [-4.92, 3.02, 19.43], [-1.73, 2.54, 19.89], [-3.99, 5.74, 22.24], [-5.63, 2.61, 22.66], [-9.78, -0.29, 22.6], [-2.33, 3.22, 23.98], [-8.01, -0.66, 23.5], [-5.89, 0.81, 23.55], [-7.93, -2.41, 24.57], [-4.3, 0.08, 24.61], [-9.77, -5.65, 25.03], [-5.19, -2.42, 6.74], [-9.94, 0.76, 7.11], [-6.4, 3.17, 7.1], [-0.02, 0.02, 8.48], [-3.65, -2.41, 8.11], [-5.75, -3.84, 8.11], [-3.38, -0.62, 9.03], [-7.52, -3.45, 9.03], [-8.68, 2.71, 9.64], [-6.39, -0.64, 11.87], [-8.17, -3.85, 12.33], [-2.75, -0.15, 12.33], [-4.66, -3.18, 13.31], [-1.06, -0.72, 13.31], [-8.26, -5.64, 13.31], [-5.49, 3.85, 14.28], [-10.91, 0.15, 14.28], [-7.27, 0.64, 14.74], [-5.1, -2.54, 17.02], [-10.15, 0.67, 17.48], [-6.25, 3.33, 17.48], [0.0, 0.0, 18.46], [-3.6, -2.46, 18.46], [-10.06, 2.46, 18.46], [-3.51, -0.67, 19.43], [-7.41, -3.33, 19.43], [-8.56, 2.54, 19.89], [-6.51, -0.51, 22.07], [-8.16, -3.8, 22.65], [-2.85, -0.1, 22.72], [-4.76, -3.11, 23.3], [-1.15, -0.67, 23.68], [-8.3, -5.57, 23.62], [-5.63, 3.9, 24.66], [-10.94, 0.2, 24.6], [-7.5, 0.81, 24.84], [-6.57, -2.63, 43.65], [-4.34, -2.75, 42.8], [-10.09, 2.43, 41.49], [-5.29, -1.28, 41.54], [-6.91, -2.25, 40.25], [-8.36, 3.27, 39.35], [-6.8, -2.39, 37.55], [-8.49, 3.45, 36.69], [-10.05, 2.39, 35.41], [-5.24, -1.32, 35.43], [-6.8, -2.38, 34.15], [-8.5, 3.44, 33.3], [-7.02, -2.35, 31.5], [-8.48, 3.34, 30.63], [-10.03, 2.37, 29.39], [-5.22, -1.4, 29.46], [-6.67, -2.36, 28.08], [-4.34, -2.7, 27.23], [-3.47, -0.51, 43.65], [-1.23, -0.63, 42.8], [-6.98, 4.55, 41.49], [-2.18, 0.84, 41.54], [-3.8, -0.13, 40.25], [-5.26, 5.39, 39.35], [-3.7, -0.27, 37.55], [-5.38, 5.57, 36.69], [-6.94, 4.51, 35.41], [-2.14, 0.8, 35.43], [-3.69, -0.26, 34.15], [-5.39, 5.56, 33.3], [-3.67, -0.0, 31.47], [-5.29, 5.62, 30.61], [-6.98, 4.44, 29.39], [-2.11, 0.82, 29.29], [-3.73, -0.43, 28.06], [-5.75, 5.21, 27.24], [-9.68, -4.75, 43.65], [-7.44, -4.87, 42.8], [-13.2, 0.31, 41.49], [-8.4, -3.4, 41.54], [-10.01, -4.37, 40.25], [-11.47, 1.15, 39.35], [-9.91, -4.51, 37.55], [-11.6, 1.33, 36.69], [-13.16, 0.27, 35.41], [-8.35, -3.44, 35.43], [-9.9, -4.5, 34.15], [-11.61, 1.32, 33.3], [-9.81, -4.75, 31.48], [-11.68, 1.31, 30.62], [-13.17, 0.28, 29.28], [-8.37, -3.45, 29.37], [-9.9, -4.45, 28.11], [-11.33, 1.25, 27.33], [-8.74, 0.55, 43.65], [-6.51, 0.43, 42.8], [-7.92, -0.75, 41.49], [-7.46, 1.9, 41.54], [-9.08, 0.93, 40.25], [-6.19, 0.09, 39.35], [-8.97, 0.79, 37.55], [-6.32, 0.27, 36.69], [-7.88, -0.79, 35.41], [-7.41, 1.86, 35.43], [-8.96, 0.8, 34.15], [-6.33, 0.26, 33.3], [-8.78, 0.7, 31.49], [-6.33, 0.31, 30.62], [-7.87, -0.81, 29.3], [-7.41, 1.84, 29.35], [-9.1, 0.75, 28.07], [-6.0, -0.24, 27.29], [-5.63, 2.67, 43.65], [-3.4, 2.55, 42.8], [-4.82, 1.37, 41.49], [-4.35, 4.02, 41.54], [-5.97, 3.04, 40.25], [-3.09, 2.21, 39.35], [-5.87, 2.9, 37.55], [-3.22, 2.39, 36.69], [-4.77, 1.33, 35.41], [-4.31, 3.98, 35.43], [-5.86, 2.92, 34.15], [-3.22, 2.38, 33.3], [-5.75, 2.69, 31.47], [-3.29, 2.29, 30.58], [-4.75, 1.3, 29.26], [-4.31, 3.94, 29.28], [-5.9, 3.01, 28.1], [-2.61, 2.99, 26.63], [-11.85, -1.57, 43.65], [-9.61, -1.69, 42.8], [-11.03, -2.87, 41.49], [-10.56, -0.22, 41.54], [-12.18, -1.19, 40.25], [-9.3, -2.03, 39.35], [-12.08, -1.33, 37.55], [-9.43, -1.85, 36.69], [-10.99, -2.91, 35.41], [-10.52, -0.26, 35.43], [-12.07, -1.32, 34.15], [-9.44, -1.86, 33.3], [-12.34, -1.09, 31.47], [-9.32, -1.84, 30.61], [-10.99, -2.89, 29.3], [-10.51, -0.26, 29.42], [-11.95, -1.36, 28.0], [-9.67, -1.5, 27.25]], "largest_force_eV_per_A": 0.074}, "notes_on_the_results": {"warnings": ["The comparison with measurements had no search of the whole zone, and took every spin–orbit shift from r²SCAN, so it doesn't test how the edges of BiOF are found here."]}, "run_times": ["structure search with the learned potential PET-MAD and D3 (180 atoms): 557 s on 16 vCPUs (AMD EPYC).", "r²SCAN+rVV10 potentials and edges of a bulk crystal in our DFT code, 2 runs (6 to 18 atoms): 4 to 7 s each on 16 vCPUs (AMD EPYC).", "HSE06 band edges of a bulk crystal in our DFT code, 2 runs (6 to 18 atoms): 6 to 23 s each on 16 vCPUs (AMD EPYC, Intel Xeon).", "r²SCAN+rVV10 relaxation of a slab in our DFT code, 3 runs (72 to 180 atoms): 112 to 837 s each on 16 vCPUs (Intel Xeon).", "r²SCAN+rVV10 single point of a slab in our DFT code, 3 runs (72 to 180 atoms): 53 to 862 s each on 16 vCPUs (AMD EPYC, Intel Xeon).", "HSE06 band edges of BaB₂Se₆, at listed points and over the zone, in our DFT code (18 atoms): 29 s on 16 vCPUs (AMD EPYC).", "HSE06 band edges of BiOF, at listed points and over the zone, in our DFT code (6 atoms): 12 s on 16 vCPUs (AMD EPYC).", "HSE06 band edges of BiOF over the zone, without and with spin–orbit coupling, each started from r²SCAN, in our DFT code (6 atoms): 38 s on 16 vCPUs (Intel Xeon)."]}